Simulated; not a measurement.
{"formula": "Sr2Sc3Bi4", "space_group": "P2_1/c", "property": "plasma frequency and Fermi velocity", "method": {"name": "r²SCAN+rVV10", "program": "The DFT code and BoltzTraP2 26.3.1", "known_error": "In our tests on 28 metals, its plasma frequencies missed the measured ones by 13% in the median and were mostly too high, most of all in the magnets Fe and FeSn, at 1.7 and 2.6 times the measured."}, "notes": ["BoltzTraP2 interpolated the bands from 874 irreducible k-points. The sums over the Fermi surface are at 300 K, without spin–orbit coupling. The plasma frequency is Drude's, unscreened. All electrons are taken to have one mean free path λ, which isn't calculated. Correlations that make electrons heavier are left out.", "These are the figures of the magnetic order that is given, and can change much with that order."], "caution": "The crystal's structure or ground state is in some doubt; see the notes after the results.", "structure": {"cell": {"a": 8.29, "b": 8.241, "c": 8.309, "beta": 113.39}, "sites": [["Sr", "4e", 0.3147, 0.1769, 0.453], ["Sc", "2a", 0, 0, 0], ["Sc", "4e", 0.2455, 0.6435, 0.2514], ["Bi", "4e", 0.0079, 0.6522, 0.8555], ["Bi", "4e", 0.3997, 0.5551, 0.6567]], "relaxed_in": "r²SCAN+rVV10", "starting_structure": "a guess, made by putting other elements into another crystal's structure, and relaxing or resizing it with learned potentials"}, "values": {"plasma_frequency_eV": 0.82, "rms_fermi_velocity_1e5_m_per_s": 1.3, "resistivity_times_mean_free_path_1e-16_ohm_m2": 105, "lowest_plasma_frequency_eV": 0.76, "highest_plasma_frequency_eV": 0.84, "resistivity_times_mean_free_path_along_best_axis_1e-16_ohm_m2": 98.9, "resistivity_times_mean_free_path_along_worst_axis_1e-16_ohm_m2": 121, "spin_polarisation_of_current_percent": 95}, "ground_state": {"method": "r²SCAN+rVV10", "program": "dft", "energy_above_hull_meV_per_atom": 0, "magnetic_order": "ferromagnetic"}, "notes_on_the_results": {"notes": ["The plasma frequency is 0.76 eV at 7° from [10−1] and 0.84 across that direction, with a root mean square of 0.82.", "The resistivity times λ is 98.9 × 10⁻¹⁶ Ω m² at 2° from [101], 99.4 along b and 121 at 2° from [10−1], with a harmonic mean of 105.", "The mean plasma frequency is 0.81 eV for the majority spin and 0.12 eV for the minority spin, which add in squares. In these sums the two spins have 0.43 and 0.00 states per eV and atom. With one relaxation time, the current's spin polarisation is 95%, in favour of the majority spin.", "The remaining notes are on the crystal's structure and ground state.", "DFT often gives a metal weak moments that the real one lacks, so this one's may not be real."]}, "run_times": {"this_property": ["r²SCAN+rVV10 single point with band energies, 8 runs (18 atoms, 180 k-points, spin-polarised): from 48 s (bands at 48 k-points) to 4.2 min (bands at 320 k-points) on 16 vCPUs, summing to 21 min.", "BoltzTraP2, band interpolation and Boltzmann transport, 4 runs (18 atoms, 16 bands): from 3 s (48 irreducible k-points) to 5 s (874 irreducible k-points) on 4 vCPUs (AMD EPYC), summing to 15 s.", "Together these used 5.6 vCPU-hours."]}}